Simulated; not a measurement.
{"formula": "BaCrO4", "space_group": "P2_1/c", "property": "infrared spectrum", "method": {"name": "r²SCAN, from the harmonic vibrations at Γ and the Born charges", "program": "dft", "known_error": "In our tests of r²SCAN on 200 measured infrared and Raman lines of 41 crystals, half of the frequencies were within 1.6% and nine in ten within 7%, soft ones worst, but no intensity was compared with a measurement."}, "notes": ["By symmetry, the optical modes are 18Ag + 18Bg, seen in Raman spectra alone; and 17Au + 16Bu, seen in infrared spectra alone.", "Only a few kinds of bond are examined in naming a mode's motion, so it may also stretch others.", "The lines are at their harmonic, transverse frequencies. Stability away from Γ wasn't calculated. Intensities are areas, averaged over directions and for a mole of the formula as it's written. A relative one has the largest as 100, and is null where symmetry forbids the line. Brackets give the direction of the field that is absorbed. Only the main shares of the kinetic energy are given.", "The remaining notes are on the crystal's structure and ground state.", "In a chromate or an alkali metal's vanadate, the gap in r²SCAN can be too wide, as four were by 15 to 23% in our tests."], "caution": "Some of these results are doubtful; see the notes after them.", "values": {"infrared_active_lines": 33, "strongest_line_cm-1": 884, "its_intensity_km_per_mol": 629, "total_intensity_km_per_mol": 3154, "highest_polar_longitudinal_frequency_cm-1": 1005, "lines": [{"frequency_cm-1": 50, "symmetry": "Ag", "relative_intensity": null, "raman_active": true, "kinetic_energy": "Ba 46%, O 34%, Cr 20%"}, {"frequency_cm-1": 54, "symmetry": "Bg", "relative_intensity": null, "raman_active": true, "kinetic_energy": "Ba 73%, O 16%"}, {"frequency_cm-1": 55, "symmetry": "Ag", "relative_intensity": null, "raman_active": true, "kinetic_energy": "Ba 68%, O 19%"}, {"frequency_cm-1": 61, "symmetry": "Au (∥ b)", "relative_intensity": 0, "raman_active": false, "kinetic_energy": "Ba 72%, O 17%"}, {"frequency_cm-1": 70, "symmetry": "Ag", "relative_intensity": null, "raman_active": true, "kinetic_energy": "Ba 54%, O 31%"}, {"frequency_cm-1": 84, "symmetry": "Au (∥ b)", "relative_intensity": 0, "raman_active": false, "kinetic_energy": "Ba 70%, O 16%"}, {"frequency_cm-1": 85, "symmetry": "Bg", "relative_intensity": null, "raman_active": true, "kinetic_energy": "O 71%", "motion": "turns CrO₄ groups"}, {"frequency_cm-1": 86, "symmetry": "Bu (⊥ b)", "relative_intensity": 1, "raman_active": false, "kinetic_energy": "Ba 78%"}, {"frequency_cm-1": 92, "symmetry": "Bg", "relative_intensity": null, "raman_active": true, "kinetic_energy": "Ba 64%, O 30%"}, {"frequency_cm-1": 93, "symmetry": "Bg", "relative_intensity": null, "raman_active": true, "kinetic_energy": "Ba 81%"}, {"frequency_cm-1": 96, "symmetry": "Bu (⊥ b)", "relative_intensity": 7, "raman_active": false, "kinetic_energy": "O 67%, Ba 20%"}, {"frequency_cm-1": 99, "symmetry": "Ag", "relative_intensity": null, "raman_active": true, "kinetic_energy": "O 49%, Ba 46%"}, {"frequency_cm-1": 102, "symmetry": "Ag", "relative_intensity": null, "raman_active": true, "kinetic_energy": "Ba 42%, O 41%, Cr 17%"}, {"frequency_cm-1": 103, "symmetry": "Au (∥ b)", "relative_intensity": 1, "raman_active": false, "kinetic_energy": "O 51%, Ba 33%, Cr 16%"}, {"frequency_cm-1": 110, "symmetry": "Bu (⊥ b)", "relative_intensity": 4, "raman_active": false, "kinetic_energy": "O 71%, Cr 21%"}, {"frequency_cm-1": 118, "symmetry": "Au (∥ b)", "relative_intensity": 12, "raman_active": false, "kinetic_energy": "O 54%, Ba 29%, Cr 17%"}, {"frequency_cm-1": 125, "symmetry": "Bg", "relative_intensity": null, "raman_active": true, "kinetic_energy": "O 61%, Ba 20%, Cr 19%"}, {"frequency_cm-1": 128, "symmetry": "Ag", "relative_intensity": null, "raman_active": true, "kinetic_energy": "O 47%, Cr 35%, Ba 18%", "motion": "shifts CrO₄ groups"}, {"frequency_cm-1": 133, "symmetry": "Au (∥ b)", "relative_intensity": 0, "raman_active": false, "kinetic_energy": "O 60%, Cr 23%, Ba 17%", "motion": "shifts CrO₄ groups"}, {"frequency_cm-1": 133, "symmetry": "Bu (⊥ b)", "relative_intensity": 21, "raman_active": false, "kinetic_energy": "Ba 46%, O 35%, Cr 18%"}, {"frequency_cm-1": 136, "symmetry": "Bg", "relative_intensity": null, "raman_active": true, "kinetic_energy": "O 62%, Cr 27%", "motion": "shifts CrO₄ groups"}, {"frequency_cm-1": 141, "symmetry": "Bu (⊥ b)", "relative_intensity": 10, "raman_active": false, "kinetic_energy": "O 51%, Cr 26%, Ba 23%"}, {"frequency_cm-1": 149, "symmetry": "Ag", "relative_intensity": null, "raman_active": true, "kinetic_energy": "O 71%, Cr 21%"}, {"frequency_cm-1": 156, "symmetry": "Bg", "relative_intensity": null, "raman_active": true, "kinetic_energy": "O 57%, Cr 27%, Ba 16%"}, {"frequency_cm-1": 158, "symmetry": "Au (∥ b)", "relative_intensity": 0, "raman_active": false, "kinetic_energy": "O 85%", "motion": "turns CrO₄ groups"}, {"frequency_cm-1": 169, "symmetry": "Au (∥ b)", "relative_intensity": 5, "raman_active": false, "kinetic_energy": "O 77%", "motion": "turns CrO₄ groups"}, {"frequency_cm-1": 170, "symmetry": "Bg", "relative_intensity": null, "raman_active": true, "kinetic_energy": "O 65%, Cr 19%, Ba 15%"}, {"frequency_cm-1": 174, "symmetry": "Bu (⊥ b)", "relative_intensity": 4, "raman_active": false, "kinetic_energy": "O 88%", "motion": "turns CrO₄ groups"}, {"frequency_cm-1": 179, "symmetry": "Ag", "relative_intensity": null, "raman_active": true, "kinetic_energy": "O 84%", "motion": "turns CrO₄ groups"}, {"frequency_cm-1": 180, "symmetry": "Bg", "relative_intensity": null, "raman_active": true, "kinetic_energy": "O 90%", "motion": "turns CrO₄ groups"}, {"frequency_cm-1": 185, "symmetry": "Ag", "relative_intensity": null, "raman_active": true, "kinetic_energy": "O 89%", "motion": "turns CrO₄ groups"}, {"frequency_cm-1": 187, "symmetry": "Au (∥ b)", "relative_intensity": 0, "raman_active": false, "kinetic_energy": "O 79%", "motion": "turns CrO₄ groups"}, {"frequency_cm-1": 193, "symmetry": "Bu (⊥ b)", "relative_intensity": 5, "raman_active": false, "kinetic_energy": "O 88%", "motion": "turns CrO₄ groups"}, {"frequency_cm-1": 344, "symmetry": "Bu (⊥ b)", "relative_intensity": 0, "raman_active": false, "kinetic_energy": "O 98%", "motion": "bends CrO₄ groups"}, {"frequency_cm-1": 347, "symmetry": "Bg", "relative_intensity": null, "raman_active": true, "kinetic_energy": "O 99%", "motion": "bends CrO₄ groups"}, {"frequency_cm-1": 349, "symmetry": "Au (∥ b)", "relative_intensity": 0, "raman_active": false, "kinetic_energy": "O 95%", "motion": "bends CrO₄ groups"}, {"frequency_cm-1": 354, "symmetry": "Ag", "relative_intensity": null, "raman_active": true, "kinetic_energy": "O 99%", "motion": "bends CrO₄ groups"}, {"frequency_cm-1": 364, "symmetry": "Au (∥ b)", "relative_intensity": 0, "raman_active": false, "kinetic_energy": "O 83%, Cr 17%", "motion": "bends CrO₄ groups"}, {"frequency_cm-1": 373, "symmetry": "Bg", "relative_intensity": null, "raman_active": true, "kinetic_energy": "O 85%, Cr 15%", "motion": "bends CrO₄ groups"}, {"frequency_cm-1": 376, "symmetry": "Ag", "relative_intensity": null, "raman_active": true, "kinetic_energy": "O 99%", "motion": "bends CrO₄ groups"}, {"frequency_cm-1": 380, "symmetry": "Ag", "relative_intensity": null, "raman_active": true, "kinetic_energy": "O 80%, Cr 20%", "motion": "bends CrO₄ groups"}, {"frequency_cm-1": 383, "symmetry": "Bu (⊥ b)", "relative_intensity": 0, "raman_active": false, "kinetic_energy": "O 94%", "motion": "bends CrO₄ groups"}, {"frequency_cm-1": 388, "symmetry": "Au (∥ b)", "relative_intensity": 0, "raman_active": false, "kinetic_energy": "O 96%", "motion": "bends CrO₄ groups"}, {"frequency_cm-1": 396, "symmetry": "Au (∥ b)", "relative_intensity": 0, "raman_active": false, "kinetic_energy": "O 86%", "motion": "bends CrO₄ groups"}, {"frequency_cm-1": 398, "symmetry": "Bu (⊥ b)", "relative_intensity": 0, "raman_active": false, "kinetic_energy": "O 83%, Cr 17%", "motion": "bends CrO₄ groups"}, {"frequency_cm-1": 398, "symmetry": "Bg", "relative_intensity": null, "raman_active": true, "kinetic_energy": "O 96%", "motion": "bends CrO₄ groups"}, {"frequency_cm-1": 407, "symmetry": "Ag", "relative_intensity": null, "raman_active": true, "kinetic_energy": "O 82%, Cr 18%", "motion": "bends CrO₄ groups"}, {"frequency_cm-1": 409, "symmetry": "Bu (⊥ b)", "relative_intensity": 4, "raman_active": false, "kinetic_energy": "O 85%", "motion": "bends CrO₄ groups"}, {"frequency_cm-1": 411, "symmetry": "Bg", "relative_intensity": null, "raman_active": true, "kinetic_energy": "O 84%, Cr 15%", "motion": "bends CrO₄ groups"}, {"frequency_cm-1": 434, "symmetry": "Bg", "relative_intensity": null, "raman_active": true, "kinetic_energy": "O 79%, Cr 21%", "motion": "bends CrO₄ groups"}, {"frequency_cm-1": 435, "symmetry": "Bu (⊥ b)", "relative_intensity": 3, "raman_active": false, "kinetic_energy": "O 76%, Cr 24%", "motion": "bends CrO₄ groups"}, {"frequency_cm-1": 438, "symmetry": "Ag", "relative_intensity": null, "raman_active": true, "kinetic_energy": "O 78%, Cr 22%", "motion": "bends CrO₄ groups"}, {"frequency_cm-1": 447, "symmetry": "Au (∥ b)", "relative_intensity": 0, "raman_active": false, "kinetic_energy": "O 79%, Cr 21%", "motion": "bends CrO₄ groups"}, {"frequency_cm-1": 878, "symmetry": "Bu (⊥ b)", "relative_intensity": 67, "raman_active": false, "kinetic_energy": "O 69%, Cr 31%", "motion": "stretches Cr–O antisymmetrically"}, {"frequency_cm-1": 884, "symmetry": "Au (∥ b)", "relative_intensity": 100, "raman_active": false, "kinetic_energy": "O 71%, Cr 29%", "motion": "stretches Cr–O antisymmetrically"}, {"frequency_cm-1": 893, "symmetry": "Ag", "relative_intensity": null, "raman_active": true, "kinetic_energy": "O 70%, Cr 30%", "motion": "stretches Cr–O antisymmetrically"}, {"frequency_cm-1": 906, "symmetry": "Bg", "relative_intensity": null, "raman_active": true, "kinetic_energy": "O 91%", "motion": "stretches Cr–O"}, {"frequency_cm-1": 913, "symmetry": "Ag", "relative_intensity": null, "raman_active": true, "kinetic_energy": "O 68%, Cr 32%", "motion": "stretches Cr–O antisymmetrically"}, {"frequency_cm-1": 913, "symmetry": "Bu (⊥ b)", "relative_intensity": 71, "raman_active": false, "kinetic_energy": "O 81%, Cr 19%", "motion": "stretches Cr–O"}, {"frequency_cm-1": 916, "symmetry": "Ag", "relative_intensity": null, "raman_active": true, "kinetic_energy": "O 81%, Cr 19%", "motion": "stretches Cr–O"}, {"frequency_cm-1": 919, "symmetry": "Au (∥ b)", "relative_intensity": 32, "raman_active": false, "kinetic_energy": "O 91%", "motion": "stretches Cr–O"}, {"frequency_cm-1": 925, "symmetry": "Bu (⊥ b)", "relative_intensity": 60, "raman_active": false, "kinetic_energy": "O 81%, Cr 19%", "motion": "stretches Cr–O"}, {"frequency_cm-1": 927, "symmetry": "Ag", "relative_intensity": null, "raman_active": true, "kinetic_energy": "O 78%, Cr 22%", "motion": "stretches Cr–O"}, {"frequency_cm-1": 929, "symmetry": "Bg", "relative_intensity": null, "raman_active": true, "kinetic_energy": "O 67%, Cr 33%", "motion": "stretches Cr–O antisymmetrically"}, {"frequency_cm-1": 932, "symmetry": "Au (∥ b)", "relative_intensity": 1, "raman_active": false, "kinetic_energy": "O 68%, Cr 32%", "motion": "stretches Cr–O antisymmetrically"}, {"frequency_cm-1": 942, "symmetry": "Bg", "relative_intensity": null, "raman_active": true, "kinetic_energy": "O 73%, Cr 27%", "motion": "stretches Cr–O antisymmetrically"}, {"frequency_cm-1": 947, "symmetry": "Bu (⊥ b)", "relative_intensity": 82, "raman_active": false, "kinetic_energy": "O 67%, Cr 33%", "motion": "stretches Cr–O antisymmetrically"}, {"frequency_cm-1": 955, "symmetry": "Au (∥ b)", "relative_intensity": 5, "raman_active": false, "kinetic_energy": "O 66%, Cr 33%", "motion": "stretches Cr–O antisymmetrically"}, {"frequency_cm-1": 955, "symmetry": "Bg", "relative_intensity": null, "raman_active": true, "kinetic_energy": "O 67%, Cr 33%", "motion": "stretches Cr–O antisymmetrically"}]}, "structure": {"cell": {"a": 7.006, "b": 7.715, "c": 9.024, "beta": 127.08}, "sites": [["Ba", "4e", 0.1723, 0.1623, 0.2752], ["Cr", "4e", 0.3039, 0.6704, 0.1935], ["O", "4e", 0.1102, 0.669, 0.6216], ["O", "4e", 0.2112, 0.5128, 0.2573], ["O", "4e", 0.3131, 0.6122, 0.0233], ["O", "4e", 0.4251, 0.2298, 0.1353]], "relaxed_in": "r²SCAN", "starting_structure": "a guess, made by putting other elements into another crystal's structure, and relaxing or resizing it with learned potentials"}, "ground_state": {"method": "r²SCAN", "program": "dft", "energy_above_hull_meV_per_atom": 0, "magnetic_order": "none"}, "notes_on_the_results": {"notes": ["The second strongest line, at 947 cm⁻¹, is 82% as strong as the strongest, so a small error could make them change places.", "The Born charges, as means over directions and each element's atoms, are 2.98 for Ba, 3.06 for Cr and −1.51 for O. A line's dipole needn't follow from the mean Born charges, since their principal values run from −2.98 to −0.51 for O."]}, "run_times": {"this_property": ["r²SCAN DFPT Γ-point phonons, permittivity and Born charges with their ground state (24 atoms, 24 k-points, further k-points of its own for the field's response): 1.7 min on 16 vCPUs (Intel Xeon)."]}}